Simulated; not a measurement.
{"series": "Ordered monolayers: R–PO(OH)₂ → RPO₃H* + ½ H₂; bare TiC(100); 3.06 molecules per nm²", "what_changes": "the tail", "about": "These values are gathered from the members' own records, and the series may have further members that aren't given here. A pair of members is compared in the methods that have both. The methods disagree on it if two put it in opposite orders, each by more than any stated margin, and it's otherwise too close to tell if one is within that margin. Signs are counted likewise. A percentage is null where the mean size is within the margin. Agreement between methods doesn't show that they're right.", "quantities": [{"quantity": "the energy of the equation, per molecule, in eV", "methods_and_checks": ["Plane-wave PAW DFT in VASP 6.6.1, at 0 K with no vibrations. rev-vdW-DF2 relaxed the structures, and r²SCAN+rVV10, optB88-vdW and BEEF-vdW are single points on those. This slab is thin: with four more planes, two layers' changes of work function moved by 0.10 and 0.06 eV (5 and 19%), and the energy moved by at most 0.05 eV (4%). These calculations missed our marks against measured monolayers, as their changes of work function are off by 69 to 87%, mostly too negative, and their energies are unchecked. A second, harder search of 55 random layers found a packing over 0.1 eV lower for 3 of them, by up to 0.3 eV (16%). It moved their changes of work function, which depend strongly on the packing, by about 0.14 eV (12%) on average, and by up to 1.6 eV."], "members": [{"member": "R = butyl", "rev-vdW-DF2": -2.02, "r²SCAN+rVV10": -2.17, "optB88-vdW": -2.34, "BEEF-vdW": -1.59}, {"member": "R = phenyl", "rev-vdW-DF2": -1.99, "r²SCAN+rVV10": -2.14, "optB88-vdW": -2.29, "BEEF-vdW": -1.58}, {"member": "R = octyl", "rev-vdW-DF2": -2.23, "r²SCAN+rVV10": -2.37, "optB88-vdW": -2.68, "BEEF-vdW": -1.81}, {"member": "R = 1H,1H,2H,2H-perfluorodecyl", "rev-vdW-DF2": -2.41, "r²SCAN+rVV10": -2.66, "optB88-vdW": -3.02, "BEEF-vdW": -2.26}, {"member": "R = dodecyl", "rev-vdW-DF2": -2.57, "r²SCAN+rVV10": -2.72, "optB88-vdW": -3.17, "BEEF-vdW": -2.08}], "agreement": {"margin": 0.1, "all methods": {"on_each_member's_sign": {"agree": 5, "disagree": 0}, "on_each_pair's_order": {"agree": 8, "disagree": 1, "too_close_to_tell": 1}}, "r²SCAN+rVV10 against rev-vdW-DF2": {"on_each_member's_sign": {"agree": 5, "disagree": 0}, "on_each_pair's_order": {"agree": 8, "disagree": 0, "too_close_to_tell": 2}, "mean_difference": -0.168, "mean_absolute_difference_as_percent_of_the_mean_size": 7.5, "mean_absolute_difference_in_changes_between_members_as_percent_of_their_mean_size": 14.2}, "optB88-vdW against rev-vdW-DF2": {"on_each_member's_sign": {"agree": 5, "disagree": 0}, "on_each_pair's_order": {"agree": 9, "disagree": 0, "too_close_to_tell": 1}, "mean_difference": -0.456, "mean_absolute_difference_as_percent_of_the_mean_size": 20.3, "mean_absolute_difference_in_changes_between_members_as_percent_of_their_mean_size": 58.1}, "BEEF-vdW against rev-vdW-DF2": {"on_each_member's_sign": {"agree": 5, "disagree": 0}, "on_each_pair's_order": {"agree": 8, "disagree": 1, "too_close_to_tell": 1}, "mean_difference": 0.38, "mean_absolute_difference_as_percent_of_the_mean_size": 16.9, "mean_absolute_difference_in_changes_between_members_as_percent_of_their_mean_size": 45.2}}}, {"quantity": "the change of work function, in eV", "methods_and_checks": ["Plane-wave PAW DFT in VASP 6.6.1, at 0 K with no vibrations. rev-vdW-DF2 relaxed the structures, and r²SCAN+rVV10, optB88-vdW and BEEF-vdW are single points on those. This slab is thin: with four more planes, two layers' changes of work function moved by 0.10 and 0.06 eV (5 and 19%), and the energy moved by at most 0.05 eV (4%). These calculations missed our marks against measured monolayers, as their changes of work function are off by 69 to 87%, mostly too negative, and their energies are unchecked. A second, harder search of 55 random layers found a packing over 0.1 eV lower for 3 of them, by up to 0.3 eV (16%). It moved their changes of work function, which depend strongly on the packing, by about 0.14 eV (12%) on average, and by up to 1.6 eV."], "members": [{"member": "R = butyl", "rev-vdW-DF2": -0.14, "r²SCAN+rVV10": -0.1, "optB88-vdW": -0.12, "BEEF-vdW": -0.02}, {"member": "R = phenyl", "rev-vdW-DF2": -0.38, "r²SCAN+rVV10": -0.35, "optB88-vdW": -0.37, "BEEF-vdW": -0.25}, {"member": "R = octyl", "rev-vdW-DF2": -0.22, "r²SCAN+rVV10": -0.18, "optB88-vdW": -0.2, "BEEF-vdW": -0.11}, {"member": "R = 1H,1H,2H,2H-perfluorodecyl", "rev-vdW-DF2": 1.14, "r²SCAN+rVV10": 1.19, "optB88-vdW": 1.17, "BEEF-vdW": 1.28}, {"member": "R = dodecyl", "rev-vdW-DF2": -0.24, "r²SCAN+rVV10": -0.2, "optB88-vdW": -0.22, "BEEF-vdW": -0.13}], "agreement": {"margin": 0.3, "all methods": {"on_each_member's_sign": {"agree": 1, "disagree": 0, "too_close_to_tell": 4}, "on_each_pair's_order": {"agree": 4, "disagree": 0, "too_close_to_tell": 6}}, "r²SCAN+rVV10 against rev-vdW-DF2": {"on_each_member's_sign": {"agree": 2, "disagree": 0, "too_close_to_tell": 3}, "on_each_pair's_order": {"agree": 4, "disagree": 0, "too_close_to_tell": 6}, "mean_difference": 0.04, "mean_absolute_difference_as_percent_of_the_mean_size": 9.4, "mean_absolute_difference_in_changes_between_members_as_percent_of_their_mean_size": 1.3}, "optB88-vdW against rev-vdW-DF2": {"on_each_member's_sign": {"agree": 2, "disagree": 0, "too_close_to_tell": 3}, "on_each_pair's_order": {"agree": 4, "disagree": 0, "too_close_to_tell": 6}, "mean_difference": 0.02, "mean_absolute_difference_as_percent_of_the_mean_size": 4.7, "mean_absolute_difference_in_changes_between_members_as_percent_of_their_mean_size": 1.3}, "BEEF-vdW against rev-vdW-DF2": {"on_each_member's_sign": {"agree": 1, "disagree": 0, "too_close_to_tell": 4}, "on_each_pair's_order": {"agree": 4, "disagree": 0, "too_close_to_tell": 6}, "mean_difference": 0.122, "mean_absolute_difference_as_percent_of_the_mean_size": 28.8, "mean_absolute_difference_in_changes_between_members_as_percent_of_their_mean_size": 2.5}}}]}